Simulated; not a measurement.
{"formula": "Ra2GdNbO6", "space_group": "Fm-3m", "property": "magnetic ground state among collinear orders", "method": {"name": "r²SCAN", "program": "dft", "known_error": "On compounds whose moments are Gd's in our tests, it told rightly whether a magnet has a net moment or is an antiferromagnet in 74 of 88, and gave a net moment to 14 of the 68 antiferromagnets."}, "notes": ["The moments are spins alone, and a site's is that within a sphere whose radius is about 0.4 of its atom's shortest bond.", "The values with spin–orbit coupling rest on a further run, with no atom moved and the spins started along c. All the others leave it out.", "Nearly all the compounds of Ra from which the hull is built are copies of like elements' compounds, so a missing competing phase is likelier than usual.", "In a wide-gap oxide of Ti, V, Nb, Ta, Mo or W, the gap in r²SCAN is typically 0 to 15% below the measured edge of absorption, by our tests."], "caution": "Some of these results are doubtful; see the notes after them.", "structure": {"cell": {"a": 8.597}, "sites": [["Ra", "8c", 0.25, 0.25, 0.25], ["Gd", "4a", 0, 0, 0], ["Nb", "4b", 0.5, 0.5, 0.5], ["O", "24e", 0.2667, 0, 0]], "relaxed_in": "r²SCAN", "starting_structure": "a guess, made by putting other elements into another crystal's structure, with its cell estimated from like compounds, by learned potentials and a fit to DFT's volumes"}, "values": {"magnetic_order": "ferromagnetic", "kind_of_order_is_decided_in_this_method": false, "net_moment_μB_per_formula_unit": 7.0, "magnetisation_T": 0.51, "site_moments_μB": {"Gd": 6.84}, "with_spin_orbit": {"sizes_of_spin_moments_μB": {"Gd": 6.81}, "net_spin_moment_μB_per_formula_unit": 6.97}, "without_it_on_the_same_k_points": {"sizes_of_spin_moments_μB": {"Gd": 6.84}, "net_spin_moment_μB_per_formula_unit": 7.0}, "list_of_orders": [{"order": "parallel spins", "energy_meV_per_magnetic_atom": 0}, {"order": "spins opposed in 2/3 of the Gd–Gd pairs at 6.08 Å", "energy_meV_per_magnetic_atom": 0.2}, {"order": "spins opposed in half of the Gd–Gd pairs at 6.08 Å", "energy_meV_per_magnetic_atom": 0.2}]}, "ground_state": {"method": "r²SCAN", "program": "dft", "energy_above_hull_meV_per_atom": 0}, "notes_on_the_results": {"notes": ["By their coarse meshes of k-points, the list's energies can be several meV off.", "The lowest orders that were compared lie within 1 meV per magnetic atom of each other, so in this method the crystal would order only below about 10 K, if at all, unless other pairs of spins couple more strongly.", "The magnetic order is undecided, since the lowest states are too close to rank with confidence. One of them has opposed spins and no net moment, and the values are for another.", "This is the lowest state found from three collinear starts. The list's distances and energies, per Gd, are from rougher runs with fewer k-points, on the structure relaxed from parallel spins. With the full k-points, and relaxed only where that promised a gain, the best other state lies 0.2 meV per Gd higher. The gap depends on the order: in r²SCAN and on the same k-points, another state, with opposed spins and no net moment, has a gap that is 0.11 eV wider. In the rougher runs, an opposed order at +0.2 meV per Gd has a gap in r²SCAN that is 0.18 eV wider than parallel spins'."]}}